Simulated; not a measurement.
{"series": "Adsorption of Pt(MeCp)Me3 on Si(111)", "what_changes": "how the surface is ended", "about": "These values are gathered from the members' own records, and the series may have further members that aren't given here. A pair of members is compared in the methods that have both. The methods disagree on it if two put it in opposite orders, each by more than any stated margin, and it's otherwise too close to tell if one is within that margin. Signs are counted likewise. A percentage is null where the mean size is within the margin. Agreement between methods doesn't show that they're right.", "quantities": [{"quantity": "adsorption energy, in eV", "methods_and_checks": ["Plane-wave PAW DFT, with one adsorbate in a periodic slab's cell. A learned potential proposed the poses, r²SCAN+rVV10 relaxed the best, and the other functionals took its lowest structure, which they relaxed again on metals and left as it was elsewhere, so another form may be lower in them. Each value is for the lowest structure found in which the adsorbate stays whole, counted from the clean slab and the free adsorbate, and is negative for binding. A member that reacted in every start, or in effect in its lowest structure, is missing. Reactions weren't searched for and no barrier was calculated, so a member with no remark on a lower product may be only metastable too. Members can also differ in their cell, as each one's coverage shows, and unlike surfaces in their slab's thickness and in how fully they're ended."], "members": [{"member": "Si(111), with one CH₃ on each top Si atom", "note": "0.9 per nm²; no bond to the surface; its class is unchecked against measurements", "r²SCAN+rVV10": -0.46, "rev-vdW-DF2": -0.42, "RPBE-D3": -0.45, "HSE06-D3": -0.51, "ωB97M-V": -0.54}, {"member": "Si(111), with one Cl on each top Si atom", "note": "0.9 per nm²; no bond to the surface; its class is unchecked against measurements", "r²SCAN+rVV10": -0.48, "rev-vdW-DF2": -0.45, "RPBE-D3": -0.48, "HSE06-D3": -0.55, "ωB97M-V": -0.56}, {"member": "Si(111), with one H on each top Si atom", "note": "0.9 per nm²; no bond to the surface; its class is unchecked against measurements", "r²SCAN+rVV10": -0.43, "rev-vdW-DF2": -0.44, "RPBE-D3": -0.47, "HSE06-D3": -0.59, "ωB97M-V": -0.55}], "agreement": {"margin": 0.05, "all methods": {"on_each_member's_sign": {"agree": 3, "disagree": 0}, "on_each_pair's_order": {"agree": 0, "disagree": 0, "too_close_to_tell": 3}}, "rev-vdW-DF2 against r²SCAN+rVV10": {"on_each_member's_sign": {"agree": 3, "disagree": 0}, "on_each_pair's_order": {"agree": 0, "disagree": 0, "too_close_to_tell": 3}, "mean_difference": 0.02, "mean_absolute_difference_as_percent_of_the_mean_size": 5.8, "mean_absolute_difference_in_changes_between_members_as_percent_of_their_mean_size": null}, "RPBE-D3 against r²SCAN+rVV10": {"on_each_member's_sign": {"agree": 3, "disagree": 0}, "on_each_pair's_order": {"agree": 0, "disagree": 0, "too_close_to_tell": 3}, "mean_difference": -0.01, "mean_absolute_difference_as_percent_of_the_mean_size": 3.6, "mean_absolute_difference_in_changes_between_members_as_percent_of_their_mean_size": null}, "HSE06-D3 against r²SCAN+rVV10": {"on_each_member's_sign": {"agree": 3, "disagree": 0}, "on_each_pair's_order": {"agree": 0, "disagree": 0, "too_close_to_tell": 3}, "mean_difference": -0.0933, "mean_absolute_difference_as_percent_of_the_mean_size": 20.4, "mean_absolute_difference_in_changes_between_members_as_percent_of_their_mean_size": null}, "ωB97M-V against r²SCAN+rVV10": {"on_each_member's_sign": {"agree": 3, "disagree": 0}, "on_each_pair's_order": {"agree": 0, "disagree": 0, "too_close_to_tell": 3}, "mean_difference": -0.0933, "mean_absolute_difference_as_percent_of_the_mean_size": 20.4, "mean_absolute_difference_in_changes_between_members_as_percent_of_their_mean_size": null}}}]}